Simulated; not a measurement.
{"material": "P4/nmm LiOH(001) on P-43m Cu₃TaS₄(100)", "family": "junctions of semiconductors and insulators", "design": {"substrate": "Cu3TaS4", "film": "LiOH", "fit": 1}, "method": "One abrupt interface between two stoichiometric slabs in vacuum, at 0 K, with the film strained to the substrate. Indices are on the axes of each space group's standard setting. Each crystal was relaxed beforehand in r²SCAN+rVV10 in VASP. The learned potential PET-MAD ranked its faces and endings, and with D3 chose the arrangement, and but for magnetic metals and some other magnets set the film's thinning and inner displacements and each slab's far face, which DFT holds as they are. r²SCAN+rVV10 in our DFT code (PAW, 480 eV, dipole correction) relaxed up to 6 Å on each side of the interface, and the same atoms of each slab alone, for up to three pairs of endings. The values are those of the pair with the highest work of separation less the cost of its two cuts, which is the potential's. That pair's bare substrate is then looked up in a table, made once beforehand, of the slabs that this library's calculations relaxed for the same cut of that face. The lowest in the same cell and on the same k-mesh is taken, unless one on another mesh, or in a smaller cell that tiles this one, is clearly lower. Any with more paired anions is passed over. The table's slab is run as it stands, in this cell and on this k-mesh, and here it's 0.26 J/m² lower than the search's own. So the work of separation, the substrate's bare levels and the dipole are that slab's. The bare film is the search's own, and may not be its lowest. The film is then joined to that slab again, as it is wherever under 0.5 J/m² of work is left. On that build the new cell ends 0.13 J/m² above the first, so the first is reported, with none of its values from that build. The field that carries the joined cell's band edges to the interface is still fitted with the search's own slab. Band edges are those of the unstrained bulk crystals in HSE06, plus any spin–orbit shift, lined up by the atoms' potentials in each slab's middle, and followed to the interface along any field there. The spin–orbit shifts of Cu₃TaS₄ are from r²SCAN in VASP.", "check_against_measurements": {"summary": "The valence offsets were compared with published measurements on 103 pairs, whatever face was measured, and the conduction offsets on 40, many of them derived from measured gaps. They were 0.91 and 0.93 eV off (root mean square). Half of the valence offsets were within 0.38 eV, but 19 missed by over 1 eV, and the worst by 3.9 eV. Sorted afterwards, those with a face that is said to be made neutral by a partly filled plane, or with a warning of a field, did no better than predicting no change, and those with a gap of over 6 eV were about 1.2 eV off. The work and the dipole are unchecked. About a fifth of the library was added after this comparison: most of its magnets, ordered alloys and semimetals, every crystal of over 24 atoms, and those with Pr, Nd or a noble gas.", "properties": {"valence offset": {"bar": "missed, with a mean error in a change of 0.92 eV, against a bar of 0.35 and 1.76 for predicting no change", "least_change_taken_as_resolved": "0.95 eV"}, "conduction offset": {"bar": "missed, with a mean error in a change of 0.70 eV, against a bar of 0.35 and 1.42 for predicting no change", "least_change_taken_as_resolved": "0.95 eV"}}}, "warnings": ["Nothing tests how far the two crystals would react in time, or whether this interface could be grown. Other faces, endings or oxygen contents can give very different values."], "caution": "Some of these results are doubtful; see the notes after them.", "substrate": {"formula": "Cu3TaS4", "space_group": "P-43m", "lattice_lengths_A": [5.448, 5.448, 5.448], "face": "(100)", "cells_in_the_ending": 2, "outer_planes_before_relaxing": "Cu, S₄ at 1.4 Å, Cu₄Ta₂ at 2.7 Å", "on_the_relaxed_bare_face": "each element's outermost atom lies at a depth of 0.0 Å for S, 1.3 Å for Ta and 1.3 Å for Cu", "hse06_gap_eV": 2.85, "r2scan_rvv10_gap_without_spin_orbit_coupling_eV": 2.06, "spin_orbit_coupling_included": true, "bare_ionisation_energy_eV": 6.71, "bare_electron_affinity_eV": 3.87}, "film": {"formula": "LiOH", "space_group": "P4/nmm", "lattice_lengths_A": [3.505, 3.505, 4.086], "face": "(001)", "cells_in_the_ending": 1, "outer_planes_before_relaxing": "H, O at 1.0 Å, Li₂ at 1.8 Å, O at 2.6 Å", "on_the_relaxed_bare_face": "each element's outermost atom lies at a depth of 0.0 Å for H, 1.0 Å for O and 1.8 Å for Li", "note": "The lattice lengths are the unstrained crystal's, and the bare levels the strained film's.", "hse06_gap_eV": 6.19, "r2scan_rvv10_gap_without_spin_orbit_coupling_eV": 4.93, "spin_orbit_coupling_included": false, "bare_ionisation_energy_eV": 5.99, "bare_electron_affinity_eV": -0.2}, "fit": "5 cells of LiOH(001) on 2 of Cu₃TaS₄(100), with [2-10] along [011], in 59.4 Å² and 214 atoms; the film is strained by −1.7% and −1.7% in the plane and +1.6% along its normal", "values": {"valence_offset_eV": -2.12, "conduction_offset_eV": 1.22, "work_of_separation_J_per_m2": 0.32, "shortest_distance_across_A": 2.18, "interface_dipole_eV": -2.84, "alignment": "straddling (type I), with the lower conduction edge in Cu₃TaS₄ and the higher valence edge in Cu₃TaS₄"}, "standard_errors": {}, "definitions": {"valence_offset_eV": "The film's valence edge less the substrate's.", "conduction_offset_eV": "The film's conduction edge less the substrate's.", "work_of_separation_J_per_m2": "The energy to part the interface into two relaxed slabs, with the film still strained.", "shortest_distance_across_A": "The shortest distance between an atom of the substrate and one of the film.", "interface_dipole_eV": "How far joining raises the film's levels against the substrate's, from where a common vacuum level puts them."}, "search": ["the learned potential PET-MAD, with D3's dispersion, relaxed 32 placings, and has a work of separation of 0.69 J/m² for this one, against its own bare slabs", "Cu₃TaS₄(100) is made neutral by a partly filled outer plane, and ends, before relaxing and in 2 cells of its face, in Cu, S₄ at 1.4 Å, Cu₄Ta₂ at 2.7 Å", "LiOH ends, before relaxing and in one cell of its face, in H, O at 1.0 Å, Li₂ at 1.8 Å, O at 2.6 Å"], "other_endings": [], "bonding": "shortest distance across 2.18 Å (O–Cu, the film's atom first); contacts within 1.17 times their covalent radii and 0.7 Å of both atoms' shortest: O–Cu 3.4 per nm² at 2.18–2.20 Å, Li–Cu 1.7 per nm² at 2.55 Å", "structure": {"cell_A": [[5.448, 5.448, 0.0], [-5.448, 5.448, 0.0], [0.0, 0.0, 56.0]], "symbols": "Cu S S S S Cu Cu Ta Cu Cu Ta S S S S Cu Cu S S S S Cu Cu Ta Cu Cu Ta S S S S Cu Cu S S S S Cu Cu Ta Cu Cu Ta S S S S Cu Cu S S S S Cu Cu Ta Cu Cu Ta S S S S Cu H O Li Li O H H O Li Li O H H O Li Li O H H O Li Li O H H O Li Li O H H O Li Li O H H O Li Li O H H O Li Li O H H O Li Li O H H O Li Li O H H O Li Li O H H O Li Li O H H O Li Li O H H O Li Li O H H O Li Li O H H O Li Li O H H O Li Li O H H O Li Li O H H O Li Li O H H O Li Li O H H O Li Li O H H O Li Li O H H O Li Li O H H O Li Li O H H O Li Li O H", "substrate_atoms": 64, "positions_from_the_learned_potential_A": [[2.72, 2.73, 6.9], [-1.38, 9.51, 8.06], [1.38, 1.38, 8.06], [-1.34, 4.11, 8.06], [1.34, 6.79, 8.05], [0.0, 8.09, 9.39], [2.64, 5.45, 9.39], [-2.72, 8.17, 9.43], [0.0, 2.8, 9.39], [-2.65, 5.45, 9.39], [-2.72, 2.72, 9.24], [1.39, 4.05, 10.75], [-1.4, 6.84, 10.75], [1.41, 9.48, 10.64], [4.03, 6.86, 10.63], [2.72, 2.72, 12.12], [2.72, 8.17, 12.04], [4.06, 4.06, 13.47], [1.39, 1.39, 13.47], [-1.39, 4.06, 13.47], [1.39, 6.84, 13.47], [-0.0, 8.17, 14.8], [2.72, 5.45, 14.8], [-2.72, 8.17, 14.8], [0.0, 2.72, 14.8], [-2.72, 5.45, 14.8], [-2.72, 2.72, 14.8], [1.39, 4.06, 16.14], [-1.39, 6.84, 16.14], [-4.06, 4.06, 16.14], [-1.39, 1.39, 16.14], [-2.72, 8.17, 17.53], [-2.72, 2.72, 17.53], [4.06, 4.06, 18.92], [1.39, 1.39, 18.92], [-1.39, 4.06, 18.92], [1.39, 6.84, 18.92], [-0.0, 8.17, 20.25], [2.72, 5.45, 20.25], [-2.72, 8.17, 20.25], [0.0, 2.72, 20.25], [-2.72, 5.45, 20.25], [-2.72, 2.72, 20.25], [1.39, 4.06, 21.58], [-1.39, 6.84, 21.58], [-4.06, 4.06, 21.58], [-1.39, 1.39, 21.58], [2.73, 2.73, 22.99], [-2.72, 2.73, 22.96], [-1.36, 9.45, 24.39], [1.37, 1.46, 24.39], [-1.44, 4.09, 24.32], [1.44, 6.81, 24.32], [0.0, 8.04, 25.64], [2.8, 5.46, 25.63], [2.73, 2.73, 25.77], [0.0, 2.86, 25.64], [-2.8, 5.44, 25.64], [-2.72, 2.73, 25.67], [1.38, 4.18, 26.94], [-1.38, 6.73, 26.94], [1.33, 9.46, 26.99], [-1.32, 1.44, 26.98], [-2.71, 2.74, 28.29], [-1.09, 2.2, 49.1], [-1.09, 2.21, 48.15], [-2.72, 2.75, 47.28], [3.81, 6.02, 47.28], [2.18, 6.57, 46.42], [2.17, 6.56, 45.46], [-1.09, 2.19, 44.96], [-1.08, 2.2, 44.0], [-2.72, 2.74, 43.14], [3.82, 6.01, 43.13], [2.19, 6.56, 42.27], [2.19, 6.56, 41.3], [-1.08, 2.2, 40.81], [-1.08, 2.2, 39.85], [-2.72, 2.74, 38.98], [3.82, 6.01, 38.98], [2.19, 6.56, 38.12], [2.19, 6.56, 37.15], [-1.08, 2.2, 36.66], [-1.08, 2.2, 35.7], [-2.72, 2.74, 34.83], [3.82, 6.01, 34.83], [2.19, 6.56, 33.96], [2.17, 6.56, 33.0], [-1.04, 2.13, 32.49], [-1.08, 2.18, 31.54], [-2.71, 2.73, 30.84], [3.85, 6.02, 30.6], [2.17, 6.66, 29.72], [2.01, 6.13, 28.93], [-3.27, 6.56, 49.1], [-3.27, 6.57, 48.15], [0.54, 1.66, 47.28], [-3.82, 4.93, 47.28], [0.0, 0.03, 46.42], [-0.01, 0.02, 45.46], [-3.27, 6.55, 44.96], [-3.26, 6.56, 44.0], [0.55, 1.65, 43.14], [-3.81, 4.92, 43.13], [0.01, 0.02, 42.27], [0.01, 0.02, 41.3], [-3.26, 6.56, 40.81], [-3.26, 6.56, 39.85], [0.55, 1.65, 38.98], [-3.81, 4.92, 38.98], [0.01, 0.02, 38.12], [0.01, 0.02, 37.15], [-3.26, 6.56, 36.66], [-3.26, 6.56, 35.7], [0.55, 1.65, 34.83], [-3.81, 4.92, 34.83], [0.01, 0.02, 33.96], [-0.01, 0.01, 33.0], [-3.4, 6.35, 32.54], [-3.3, 6.46, 31.59], [0.57, 1.63, 30.64], [-3.84, 4.89, 30.59], [0.01, 0.01, 29.79], [0.0, 0.0, 28.83], [3.27, 4.38, 49.1], [3.27, 4.39, 48.15], [1.63, 4.93, 47.28], [2.72, 2.75, 47.28], [1.09, 3.3, 46.42], [1.08, 3.29, 45.46], [3.27, 4.37, 44.96], [3.28, 4.38, 44.0], [1.64, 4.92, 43.14], [2.73, 2.74, 43.13], [1.1, 3.29, 42.27], [1.1, 3.29, 41.3], [3.28, 4.38, 40.81], [3.28, 4.38, 39.85], [1.64, 4.92, 38.98], [2.73, 2.74, 38.98], [1.1, 3.29, 38.12], [1.1, 3.29, 37.15], [3.28, 4.38, 36.66], [3.28, 4.38, 35.7], [1.64, 4.92, 34.83], [2.73, 2.74, 34.83], [1.1, 3.29, 33.96], [1.1, 3.27, 33.01], [3.37, 4.55, 32.55], [3.32, 4.46, 31.59], [1.66, 4.91, 30.81], [2.73, 2.73, 30.87], [1.16, 3.3, 29.96], [1.27, 3.31, 29.0], [1.09, 8.74, 49.1], [1.09, 8.74, 48.15], [-0.55, 9.29, 47.28], [0.54, 7.11, 47.28], [-1.09, 7.66, 46.42], [-1.1, 7.65, 45.46], [1.09, 8.73, 44.96], [1.1, 8.73, 44.0], [-0.54, 9.28, 43.14], [0.55, 7.1, 43.13], [-1.08, 7.65, 42.27], [-1.08, 7.65, 41.3], [1.1, 8.74, 40.81], [1.1, 8.73, 39.85], [-0.54, 9.28, 38.98], [0.55, 7.1, 38.98], [-1.08, 7.65, 38.12], [-1.08, 7.65, 37.15], [1.1, 8.74, 36.66], [1.1, 8.73, 35.7], [-0.54, 9.28, 34.83], [0.55, 7.1, 34.83], [-1.08, 7.65, 33.96], [-1.1, 7.65, 33.01], [1.04, 8.78, 32.49], [1.1, 8.74, 31.54], [-0.56, 9.28, 30.64], [0.51, 7.11, 30.67], [-1.15, 7.61, 29.97], [-1.26, 7.59, 29.02], [-0.0, 5.47, 49.1], [-0.0, 5.48, 48.15], [-1.63, 6.02, 47.28], [-0.55, 3.84, 47.28], [-2.18, 4.39, 46.42], [-2.19, 4.38, 45.46], [0.0, 5.46, 44.96], [0.01, 5.47, 44.0], [-1.63, 6.01, 43.14], [-0.54, 3.83, 43.13], [-2.17, 4.38, 42.27], [-2.17, 4.38, 41.3], [0.01, 5.47, 40.81], [0.01, 5.47, 39.85], [-1.63, 6.01, 38.98], [-0.54, 3.83, 38.98], [-2.17, 4.38, 38.12], [-2.17, 4.38, 37.15], [0.01, 5.47, 36.66], [0.01, 5.47, 35.7], [-1.63, 6.01, 34.83], [-0.54, 3.83, 34.83], [-2.17, 4.38, 33.96], [-2.17, 4.37, 33.0], [0.01, 5.44, 32.53], [0.01, 5.45, 31.57], [-1.64, 6.0, 30.84], [-0.49, 3.8, 30.67], [-2.15, 4.25, 29.71], [-1.98, 4.81, 28.94]], "relaxed_positions_A": [[2.72, 2.73, 6.9], [-1.38, 9.51, 8.06], [1.38, 1.38, 8.06], [-1.34, 4.11, 8.06], [1.34, 6.79, 8.05], [0.0, 8.09, 9.39], [2.64, 5.45, 9.39], [-2.72, 8.17, 9.43], [0.0, 2.8, 9.39], [-2.65, 5.45, 9.39], [-2.72, 2.72, 9.24], [1.39, 4.05, 10.75], [-1.4, 6.84, 10.75], [1.41, 9.48, 10.64], [4.03, 6.86, 10.63], [2.72, 2.72, 12.12], [2.72, 8.17, 12.04], [4.06, 4.06, 13.47], [1.39, 1.39, 13.47], [-1.39, 4.06, 13.47], [1.39, 6.84, 13.47], [0.0, 8.17, 14.8], [2.72, 5.45, 14.8], [-2.72, 8.17, 14.8], [0.0, 2.72, 14.8], [-2.72, 5.45, 14.8], [-2.72, 2.72, 14.8], [1.39, 4.06, 16.14], [-1.39, 6.84, 16.14], [-4.06, 4.06, 16.14], [-1.39, 1.39, 16.14], [-2.72, 8.17, 17.53], [-2.72, 2.72, 17.53], [4.06, 4.06, 18.92], [1.39, 1.39, 18.92], [-1.39, 4.06, 18.92], [1.39, 6.84, 18.92], [0.0, 8.17, 20.25], [2.72, 5.45, 20.25], [-2.72, 8.17, 20.25], [0.0, 2.72, 20.25], [-2.72, 5.45, 20.25], [-2.72, 2.72, 20.25], [1.39, 4.06, 21.58], [-1.39, 6.84, 21.58], [-4.06, 4.06, 21.58], [-1.39, 1.39, 21.58], [2.73, 2.73, 22.99], [-2.72, 2.73, 22.95], [-1.36, 9.45, 24.37], [1.37, 1.45, 24.37], [-1.44, 4.1, 24.3], [1.44, 6.81, 24.3], [-0.0, 8.05, 25.62], [2.81, 5.46, 25.63], [2.73, 2.73, 25.75], [0.01, 2.86, 25.62], [-2.8, 5.44, 25.63], [-2.72, 2.73, 25.65], [1.38, 4.18, 26.92], [-1.38, 6.73, 26.93], [1.33, 9.45, 26.98], [-1.32, 1.46, 26.98], [-2.71, 2.74, 28.29], [-1.1, 2.2, 49.17], [-1.09, 2.2, 48.21], [-2.73, 2.75, 47.35], [3.81, 6.02, 47.35], [2.18, 6.56, 46.48], [2.16, 6.56, 45.52], [-1.09, 2.19, 45.03], [-1.09, 2.19, 44.07], [-2.72, 2.74, 43.2], [3.82, 6.01, 43.2], [2.18, 6.55, 42.33], [2.18, 6.55, 41.37], [-1.09, 2.19, 40.88], [-1.09, 2.19, 39.92], [-2.72, 2.74, 39.05], [3.82, 6.01, 39.05], [2.18, 6.55, 38.18], [2.18, 6.55, 37.22], [-1.09, 2.19, 36.73], [-1.09, 2.19, 35.76], [-2.72, 2.74, 34.9], [3.82, 6.01, 34.9], [2.18, 6.55, 34.03], [2.17, 6.56, 33.07], [-1.04, 2.13, 32.51], [-1.09, 2.18, 31.55], [-2.71, 2.73, 30.84], [3.85, 6.02, 30.61], [2.17, 6.64, 29.75], [2.0, 6.13, 28.95], [-3.27, 6.56, 49.17], [-3.27, 6.56, 48.21], [0.54, 1.66, 47.35], [-3.82, 4.93, 47.35], [-0.0, 0.03, 46.48], [-0.02, 0.02, 45.52], [-3.27, 6.55, 45.03], [-3.27, 6.55, 44.07], [0.55, 1.65, 43.2], [-3.81, 4.92, 43.2], [0.0, 0.02, 42.33], [0.0, 0.02, 41.37], [-3.27, 6.55, 40.88], [-3.27, 6.55, 39.92], [0.55, 1.65, 39.05], [-3.81, 4.92, 39.05], [0.0, 0.02, 38.18], [0.0, 0.02, 37.22], [-3.27, 6.55, 36.73], [-3.27, 6.55, 35.76], [0.55, 1.65, 34.9], [-3.81, 4.92, 34.9], [0.0, 0.02, 34.03], [-0.01, 0.01, 33.07], [-3.39, 6.36, 32.56], [-3.3, 6.46, 31.61], [0.57, 1.62, 30.65], [-3.83, 4.89, 30.6], [0.01, 0.01, 29.8], [0.0, 0.0, 28.84], [3.26, 4.38, 49.17], [3.26, 4.38, 48.21], [1.63, 4.93, 47.35], [2.72, 2.75, 47.35], [1.09, 3.3, 46.48], [1.07, 3.29, 45.52], [3.27, 4.37, 45.03], [3.27, 4.37, 44.07], [1.64, 4.92, 43.2], [2.73, 2.74, 43.2], [1.09, 3.28, 42.33], [1.09, 3.28, 41.37], [3.27, 4.37, 40.88], [3.27, 4.37, 39.92], [1.64, 4.92, 39.05], [2.73, 2.74, 39.05], [1.09, 3.28, 38.18], [1.09, 3.28, 37.22], [3.27, 4.37, 36.73], [3.27, 4.37, 35.76], [1.64, 4.92, 34.9], [2.73, 2.74, 34.9], [1.09, 3.28, 34.03], [1.11, 3.27, 33.07], [3.38, 4.55, 32.57], [3.31, 4.45, 31.61], [1.66, 4.92, 30.82], [2.73, 2.73, 30.87], [1.16, 3.29, 29.98], [1.26, 3.32, 29.02], [1.08, 8.73, 49.17], [1.09, 8.74, 48.21], [-0.55, 9.29, 47.35], [0.54, 7.11, 47.35], [-1.09, 7.65, 46.48], [-1.11, 7.65, 45.52], [1.09, 8.73, 45.03], [1.09, 8.73, 44.07], [-0.54, 9.28, 43.2], [0.55, 7.1, 43.2], [-1.09, 7.64, 42.33], [-1.09, 7.64, 41.37], [1.09, 8.73, 40.88], [1.09, 8.73, 39.92], [-0.54, 9.28, 39.05], [0.55, 7.1, 39.05], [-1.09, 7.64, 38.18], [-1.09, 7.64, 37.22], [1.09, 8.73, 36.73], [1.09, 8.73, 35.76], [-0.54, 9.28, 34.9], [0.55, 7.1, 34.9], [-1.09, 7.64, 34.03], [-1.11, 7.65, 33.07], [1.05, 8.79, 32.51], [1.11, 8.74, 31.55], [-0.56, 9.29, 30.66], [0.51, 7.11, 30.69], [-1.14, 7.61, 29.99], [-1.25, 7.59, 29.03], [-0.01, 5.47, 49.17], [-0.0, 5.47, 48.21], [-1.64, 6.02, 47.35], [-0.55, 3.84, 47.35], [-2.18, 4.38, 46.48], [-2.2, 4.38, 45.52], [-0.0, 5.46, 45.03], [0.0, 5.46, 44.07], [-1.63, 6.01, 43.2], [-0.54, 3.83, 43.2], [-2.18, 4.37, 42.33], [-2.17, 4.37, 41.37], [0.0, 5.46, 40.88], [0.0, 5.46, 39.92], [-1.63, 6.01, 39.05], [-0.54, 3.83, 39.05], [-2.18, 4.37, 38.18], [-2.17, 4.37, 37.22], [0.0, 5.46, 36.73], [0.0, 5.46, 35.76], [-1.63, 6.01, 34.9], [-0.54, 3.83, 34.9], [-2.18, 4.37, 34.03], [-2.17, 4.37, 33.07], [0.01, 5.45, 32.56], [0.01, 5.45, 31.6], [-1.64, 5.99, 30.84], [-0.49, 3.8, 30.69], [-2.15, 4.27, 29.74], [-1.97, 4.8, 28.96]], "largest_force_eV_per_A": 0.027}, "notes_on_the_results": {"warnings": ["Cu₃TaS₄'s bare levels, and so the dipole, are those of its partly filled plane, and may be far from a real surface's. So may the line-up, where the crystals hardly bond.", "Alone, the slab of Cu₃TaS₄ has rearranged, moving an atom of Cu by 3.9 Å. Its bare levels are that slab's, and the work is measured against it.", "The comparison with measurements had each search's own bare slabs and joined cell, so it doesn't test a work that is found this way."]}, "run_times": ["structure search with the learned potential PET-MAD and D3 (214 atoms): 735 s on 16 vCPUs (AMD EPYC).", "r²SCAN+rVV10 potentials and edges of a bulk crystal in our DFT code, 2 runs (6 to 8 atoms): 3 to 9 s each on 16 vCPUs (AMD EPYC).", "HSE06 band edges of a bulk crystal in our DFT code, 2 runs (6 to 8 atoms): 5 to 15 s each on 16 vCPUs (AMD EPYC).", "r²SCAN+rVV10 relaxation of a slab in our DFT code, 3 runs (64 to 214 atoms): 41 to 370 s each on 16 vCPUs (AMD EPYC, Intel Xeon).", "r²SCAN+rVV10 single point of a slab in our DFT code, 3 runs (64 to 214 atoms): 66 to 513 s each on 16 vCPUs (AMD EPYC, Intel Xeon).", "r²SCAN+rVV10 single point of the table's slab in our DFT code (64 atoms): 142 s on 16 vCPUs (Intel Xeon).", "r²SCAN+rVV10 single point of a slab in our DFT code, 2 runs (214 atoms): 449 to 465 s each on 16 vCPUs (Intel Xeon).", "r²SCAN+rVV10 single point of a slab in our DFT code, 2 runs (64 to 150 atoms): 81 to 113 s each on 8 vCPUs (Intel Xeon).", "potentials and band edges of a bulk crystal in our DFT code, in r²SCAN+rVV10, 2 runs (6 to 8 atoms): 4 to 5 s each on 16 vCPUs (AMD EPYC, Intel Xeon).", "search of a film's placings with the learned potential PET-MAD and D3 (214 atoms): 81 s on 16 vCPUs (AMD EPYC).", "r²SCAN+rVV10 relaxation of a slab in our DFT code (214 atoms): 471 s on 16 vCPUs (Intel Xeon).", "HSE06 band edges of Cu₃TaS₄, at listed points and over the zone, in our DFT code (8 atoms): 20 s on 16 vCPUs (AMD EPYC).", "HSE06 band edges of LiOH, at listed points and over the zone, in our DFT code (6 atoms): 9 s on 16 vCPUs (AMD EPYC)."]}